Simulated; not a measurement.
{"material": "P4₂/mnm MgSb₂O₆(100) on P4/nmm ThOS(001)", "family": "junctions of semiconductors and insulators", "design": {"substrate": "ThOS", "film": "MgSb2O6", "fit": 1}, "method": "One abrupt interface between two stoichiometric slabs in vacuum, at 0 K, with the film strained to the substrate. Indices are on the axes of each space group's standard setting. Each crystal was relaxed beforehand in r²SCAN+rVV10 in VASP. The learned potential PET-MAD ranked its faces and endings, and with D3 chose the arrangement, and but for magnetic metals and some other magnets set the film's thinning and inner displacements and each slab's far face, which DFT holds as they are. r²SCAN+rVV10 in our DFT code (PAW, 480 eV, dipole correction) relaxed up to 6 Å on each side of the interface, and the same atoms of each slab alone, for up to three pairs of endings. The values are those of the pair with the highest work of separation less the cost of its two cuts, which is the potential's less what the bare slabs gain in DFT. Band edges are those of the unstrained bulk crystals in HSE06, plus any spin–orbit shift from r²SCAN in VASP, lined up by the atoms' potentials in each slab's middle, and followed to the interface along any field there.", "check_against_measurements": {"summary": "The valence offsets were compared with published measurements on 103 pairs, whatever face was measured, and the conduction offsets on 40, many of them derived from measured gaps. They were 0.91 and 0.93 eV off (root mean square). Half of the valence offsets were within 0.38 eV, but 19 missed by over 1 eV, and the worst by 3.9 eV. Sorted afterwards, those with a face that is said to be made neutral by a partly filled plane, or with a warning of a field, did no better than predicting no change, and those with a gap of over 6 eV were about 1.2 eV off. The work and the dipole are unchecked. About a fifth of the library was added after this comparison: most of its magnets, ordered alloys and semimetals, every crystal of over 24 atoms, and those with Pr, Nd or a noble gas.", "properties": {"valence offset": {"bar": "missed, with a mean error in a change of 0.92 eV, against a bar of 0.35 and 1.76 for predicting no change", "least_change_taken_as_resolved": "0.95 eV"}, "conduction offset": {"bar": "missed, with a mean error in a change of 0.70 eV, against a bar of 0.35 and 1.42 for predicting no change", "least_change_taken_as_resolved": "0.95 eV"}}}, "warnings": ["Nothing tests how far the two crystals would react in time, or whether this interface could be grown. Other faces, endings or oxygen contents can give very different values."], "caution": "Some of these results are doubtful; see the notes after them.", "substrate": {"formula": "ThOS", "space_group": "P4/nmm", "lattice_lengths_A": [3.967, 3.967, 6.753], "face": "(001)", "cells_in_the_ending": 1, "outer_planes_before_relaxing": "S, Th at 1.1 Å, O₂ at 2.4 Å", "on_the_relaxed_bare_face": "each element's outermost atom lies at a depth of 0.0 Å for S, 1.2 Å for Th and 2.5 Å for O", "hse06_gap_eV": 1.85, "r2scan_rvv10_gap_without_spin_orbit_coupling_eV": 1.46, "spin_orbit_coupling_included": true, "bare_ionisation_energy_eV": 6.82, "bare_electron_affinity_eV": 4.97}, "film": {"formula": "MgSb2O6", "space_group": "P4_2/mnm", "lattice_lengths_A": [4.65, 4.65, 9.254], "face": "(100)", "cells_in_the_ending": 1, "outer_planes_before_relaxing": "O₃, MgSb₂ at 0.9 Å, O₃ at 1.8 Å, O₃ at 2.3 Å", "on_the_relaxed_bare_face": "each element's outermost atom lies at a depth of 0.0 Å for O, 1.0 Å for Mg and 1.1 Å for Sb", "note": "The lattice lengths are the unstrained crystal's, and the bare levels the strained film's.", "hse06_gap_eV": 3.27, "r2scan_rvv10_gap_without_spin_orbit_coupling_eV": 2.16, "spin_orbit_coupling_included": true, "bare_ionisation_energy_eV": 9.56, "bare_electron_affinity_eV": 6.29}, "fit": "2 cells of MgSb₂O₆(100) on 5 of ThOS(001), with [010] along [120], in 78.7 Å² and 264 atoms; the film is strained by −4.1% and −4.6% in the plane and +4.9% along its normal", "values": {"valence_offset_eV": -1.93, "conduction_offset_eV": -0.5, "work_of_separation_J_per_m2": 0.77, "shortest_distance_across_A": 2.17, "interface_dipole_eV": 0.81, "alignment": "staggered (type II), with the lower conduction edge in MgSb₂O₆ and the higher valence edge in ThOS"}, "standard_errors": {}, "definitions": {"valence_offset_eV": "The film's valence edge less the substrate's.", "conduction_offset_eV": "The film's conduction edge less the substrate's.", "work_of_separation_J_per_m2": "The energy to part the interface into two relaxed slabs, with the film still strained.", "shortest_distance_across_A": "The shortest distance between an atom of the substrate and one of the film.", "interface_dipole_eV": "How far joining raises the film's levels against the substrate's, from where a common vacuum level puts them."}, "search": ["the learned potential PET-MAD, with D3's dispersion, relaxed 32 placings, and has a work of separation of 0.88 J/m² for this one", "ThOS ends, before relaxing and in one cell of its face, in S, Th at 1.1 Å, O₂ at 2.4 Å", "MgSb₂O₆ ends, before relaxing and in one cell of its face, in O₃, MgSb₂ at 0.9 Å, O₃ at 1.8 Å, O₃ at 2.3 Å"], "other_endings": [], "bonding": "shortest distance across 2.17 Å (O–Th, the film's atom first); contacts within 1.17 times their covalent radii and 0.7 Å of both atoms' shortest: O–Th 6.4 per nm² at 2.17–2.72 Å, Mg–S 1.3 per nm² at 2.48 Å, Sb–S 3.8 per nm² at 2.56–2.60 Å", "structure": {"cell_A": [[3.967, 7.934, 0.0], [-7.934, 3.967, 0.0], [0.0, 0.0, 60.48]], "symbols": "S Th O O Th S S Th O O Th S S Th O O Th S S Th O O Th S S Th O O Th S S Th O O Th S S Th O O Th S S Th O O Th S S Th O O Th S S Th O O Th S S Th O O Th S S Th O O Th S S Th O O Th S S Th O O Th S S Th O O Th S S Th O O Th S S Th O O Th S S Th O O Th S S Th O O Th S S Th O O Th S O O O Mg Sb Sb O O O O O O Mg Sb Sb O O O O O O Mg Sb Sb O O O O O O Mg Sb Sb O O O O O O Mg Sb Sb O O O O O O Mg Sb Sb O O O O O O Mg Sb Sb O O O O O O Mg Sb Sb O O O O O O Mg Sb Sb O O O O O O Mg Sb Sb O O O O O O Mg Sb Sb O O O O O O Mg Sb Sb O O O O O O Mg Sb Sb O O O O O O Mg Sb Sb O O O O O O Mg Sb Sb O O O O O O Mg Sb Sb O O O", "substrate_atoms": 120, "positions_from_the_learned_potential_A": [[-1.99, 3.97, 7.35], [-3.97, 5.95, 8.48], [-3.96, 3.97, 9.81], [-1.98, 5.95, 9.82], [-1.98, 3.97, 11.16], [-3.97, 5.95, 12.24], [-1.98, 3.97, 14.12], [-3.97, 5.95, 15.21], [-3.97, 3.97, 16.56], [-1.98, 5.95, 16.56], [-1.98, 3.97, 17.91], [-3.97, 5.95, 18.99], [-1.98, 3.97, 20.87], [-3.97, 5.95, 21.96], [-3.97, 3.97, 23.31], [-1.98, 5.95, 23.31], [-1.98, 3.97, 24.66], [-3.97, 5.95, 25.75], [-1.98, 3.97, 27.62], [-3.94, 5.97, 28.75], [-3.93, 3.99, 30.05], [-1.96, 5.98, 30.04], [-1.9, 3.96, 31.42], [-3.79, 6.13, 32.32], [-1.99, 7.94, 7.35], [-3.97, 9.92, 8.48], [-3.96, 7.93, 9.81], [-1.98, 9.92, 9.82], [-1.98, 7.94, 11.16], [-3.97, 9.92, 12.24], [-1.98, 7.93, 14.12], [-3.97, 9.92, 15.21], [-3.97, 7.93, 16.56], [-1.98, 9.92, 16.56], [-1.98, 7.93, 17.91], [-3.97, 9.92, 18.99], [-1.98, 7.93, 20.87], [-3.97, 9.92, 21.96], [-3.97, 7.93, 23.31], [-1.98, 9.92, 23.31], [-1.98, 7.93, 24.66], [-3.97, 9.92, 25.75], [-1.98, 7.93, 27.62], [-3.99, 9.9, 28.72], [-3.96, 8.0, 30.08], [-1.98, 9.92, 30.1], [-1.93, 8.0, 31.44], [-4.18, 9.79, 32.8], [-5.96, 3.97, 7.35], [-0.0, 1.98, 8.48], [-7.93, 3.97, 9.81], [-5.95, 5.95, 9.82], [-5.95, 3.97, 11.16], [0.0, 1.98, 12.24], [-5.95, 3.97, 14.12], [0.0, 1.98, 15.21], [0.0, 0.0, 16.56], [-5.95, 5.95, 16.56], [-5.95, 3.97, 17.91], [0.0, 1.98, 18.99], [-5.95, 3.97, 20.87], [0.0, 1.98, 21.96], [0.0, 0.0, 23.31], [-5.95, 5.95, 23.31], [-5.95, 3.97, 24.66], [0.0, 1.98, 25.75], [-5.95, 3.97, 27.62], [-0.02, 1.93, 28.74], [-3.99, 11.81, 30.03], [-5.94, 5.97, 30.05], [-5.95, 3.97, 31.4], [-0.15, 1.79, 32.29], [1.98, 3.97, 7.35], [-0.0, 5.95, 8.48], [0.0, 3.97, 9.81], [1.99, 5.95, 9.82], [1.98, 3.97, 11.16], [0.0, 5.95, 12.24], [1.98, 3.97, 14.12], [0.0, 5.95, 15.21], [0.0, 3.97, 16.56], [1.98, 5.95, 16.56], [1.98, 3.97, 17.91], [0.0, 5.95, 18.99], [1.98, 3.97, 20.87], [0.0, 5.95, 21.96], [0.0, 3.97, 23.31], [1.98, 5.95, 23.31], [1.98, 3.97, 24.66], [0.0, 5.95, 25.75], [1.98, 3.97, 27.62], [-0.0, 5.95, 28.74], [0.0, 3.94, 30.05], [1.97, 5.9, 30.1], [-5.98, 7.87, 31.43], [-0.07, 5.94, 32.49], [1.98, 7.94, 7.35], [-0.0, 9.92, 8.48], [0.0, 7.93, 9.81], [-1.98, 1.98, 9.82], [1.98, 7.94, 11.16], [-3.97, 1.98, 12.24], [1.98, 7.93, 14.12], [-3.97, 1.98, 15.21], [0.0, 7.93, 16.56], [-1.98, 1.98, 16.56], [1.98, 7.93, 17.91], [-3.97, 1.98, 18.99], [1.98, 7.93, 20.87], [-3.97, 1.98, 21.96], [0.0, 7.93, 23.31], [-1.98, 1.98, 23.31], [1.98, 7.93, 24.66], [-3.97, 1.98, 25.75], [1.98, 7.93, 27.62], [-3.96, 2.01, 28.72], [-0.01, 7.95, 30.05], [-2.01, 1.98, 29.99], [1.9, 7.89, 31.46], [-3.83, 2.12, 32.43], [-3.19, 2.48, 53.13], [-5.97, 3.86, 53.12], [-0.72, 0.98, 52.98], [-4.29, 3.76, 52.13], [-6.95, 4.97, 52.01], [-1.72, 2.36, 52.01], [0.14, 2.7, 51.34], [-5.17, 5.41, 51.2], [-2.44, 4.04, 51.2], [-2.18, 1.36, 50.4], [-7.48, 4.01, 50.4], [-4.83, 2.67, 50.43], [0.65, 3.72, 49.56], [-1.96, 5.07, 49.59], [-4.64, 6.41, 49.59], [-3.73, 4.88, 48.75], [-6.37, 6.15, 48.71], [-1.13, 3.53, 48.71], [-3.4, 2.19, 48.02], [-6.08, 3.53, 48.02], [-0.76, 0.9, 47.97], [-4.3, 3.74, 47.14], [-6.92, 5.05, 47.14], [-1.67, 2.43, 47.14], [0.08, 2.59, 46.27], [-5.21, 5.27, 46.23], [-2.53, 3.92, 46.23], [-2.24, 1.3, 45.6], [-7.49, 3.93, 45.6], [-4.88, 2.59, 45.56], [0.66, 3.74, 44.7], [-1.96, 5.05, 44.7], [-4.65, 6.4, 44.7], [-3.72, 4.89, 43.83], [-6.36, 6.18, 43.79], [-1.11, 3.56, 43.79], [-3.38, 2.22, 43.17], [-6.07, 3.56, 43.17], [-0.75, 0.92, 43.12], [-4.3, 3.74, 42.26], [-6.92, 5.05, 42.26], [-1.67, 2.43, 42.26], [0.08, 2.59, 41.4], [-5.21, 5.27, 41.35], [-2.53, 3.92, 41.35], [-2.24, 1.3, 40.73], [-7.49, 3.93, 40.72], [-4.88, 2.59, 40.68], [0.66, 3.74, 39.82], [-1.96, 5.05, 39.82], [-4.65, 6.4, 39.82], [-3.74, 4.87, 38.97], [-6.37, 6.16, 38.88], [-1.1, 3.51, 38.98], [-3.42, 2.19, 38.27], [-6.1, 3.51, 38.21], [-0.76, 0.88, 38.2], [-4.34, 3.69, 37.33], [-6.93, 5.03, 37.35], [-1.68, 2.43, 37.47], [0.04, 2.54, 36.39], [-5.25, 5.29, 36.42], [-2.47, 4.06, 36.77], [-2.27, 1.6, 35.8], [-7.52, 3.97, 35.71], [-4.87, 2.49, 35.69], [0.71, 3.89, 34.97], [-2.01, 4.93, 35.14], [-4.64, 6.32, 34.83], [-3.77, 4.57, 34.46], [-6.11, 6.89, 33.68], [-1.16, 3.68, 33.98], [-1.21, 6.45, 53.13], [-3.99, 7.83, 53.12], [1.26, 4.95, 52.98], [-2.3, 7.73, 52.13], [-4.96, 8.94, 52.01], [0.26, 6.33, 52.01], [2.13, 6.67, 51.34], [-3.19, 9.37, 51.2], [-0.46, 8.01, 51.2], [-0.19, 5.32, 50.4], [-5.5, 7.98, 50.4], [-2.85, 6.64, 50.43], [2.63, 7.68, 49.56], [0.02, 9.04, 49.59], [-2.65, 10.38, 49.59], [-1.75, 8.84, 48.75], [-4.38, 10.12, 48.71], [0.85, 7.5, 48.71], [-1.42, 6.16, 48.02], [-4.1, 7.5, 48.02], [1.22, 4.87, 47.97], [-2.32, 7.71, 47.14], [-4.94, 9.02, 47.14], [0.31, 6.4, 47.14], [2.07, 6.56, 46.27], [-3.23, 9.24, 46.23], [-0.55, 7.89, 46.23], [-0.25, 5.27, 45.6], [-5.5, 7.89, 45.6], [-2.89, 6.56, 45.56], [2.64, 7.71, 44.7], [0.02, 9.02, 44.7], [-2.67, 10.36, 44.7], [-1.74, 8.86, 43.83], [-4.38, 10.15, 43.79], [0.88, 7.53, 43.79], [-1.4, 6.19, 43.17], [-4.08, 7.53, 43.17], [1.24, 4.89, 43.12], [-2.32, 7.71, 42.26], [-4.94, 9.02, 42.26], [0.31, 6.4, 42.26], [2.07, 6.56, 41.4], [-3.23, 9.24, 41.35], [-0.55, 7.89, 41.35], [-0.25, 5.27, 40.73], [-5.5, 7.89, 40.72], [-2.89, 6.56, 40.68], [2.64, 7.71, 39.82], [0.02, 9.02, 39.82], [-2.67, 10.36, 39.82], [-1.74, 8.85, 38.94], [-4.38, 10.13, 38.92], [0.88, 7.52, 38.93], [-1.38, 6.17, 38.23], [-4.07, 7.5, 38.23], [1.21, 4.82, 38.18], [-2.27, 7.74, 37.33], [-4.93, 9.03, 37.36], [0.37, 6.42, 37.39], [2.1, 6.58, 36.52], [-3.22, 9.27, 36.4], [-0.45, 7.9, 36.41], [-0.22, 5.37, 35.78], [-5.41, 7.91, 35.79], [-2.82, 6.66, 35.58], [-0.82, 1.1, 34.6], [0.1, 8.94, 34.82], [-2.68, 10.34, 34.82], [-1.73, 8.66, 33.97], [-6.1, 3.73, 33.51], [1.53, 8.01, 33.83]], "relaxed_positions_A": [[-1.99, 3.97, 7.35], [-3.97, 5.95, 8.48], [-3.96, 3.97, 9.81], [-1.98, 5.95, 9.82], [-1.98, 3.97, 11.16], [-3.97, 5.95, 12.24], [-1.98, 3.97, 14.12], [-3.97, 5.95, 15.21], [-3.97, 3.97, 16.56], [-1.98, 5.95, 16.56], [-1.98, 3.97, 17.91], [-3.97, 5.95, 18.99], [-1.98, 3.97, 20.87], [-3.97, 5.95, 21.96], [-3.97, 3.97, 23.31], [-1.98, 5.95, 23.31], [-1.98, 3.97, 24.66], [-3.97, 5.95, 25.75], [-1.98, 3.97, 27.62], [-3.94, 5.96, 28.72], [-3.94, 4.0, 30.07], [-1.96, 5.98, 30.03], [-1.91, 3.96, 31.41], [-3.78, 6.15, 32.38], [-1.99, 7.94, 7.35], [-3.97, 9.92, 8.48], [-3.96, 7.93, 9.81], [-1.98, 9.92, 9.82], [-1.98, 7.94, 11.16], [-3.97, 9.92, 12.24], [-1.98, 7.93, 14.12], [-3.97, 9.92, 15.21], [-3.97, 7.93, 16.56], [-1.98, 9.92, 16.56], [-1.98, 7.93, 17.91], [-3.97, 9.92, 18.99], [-1.98, 7.93, 20.87], [-3.97, 9.92, 21.96], [-3.97, 7.93, 23.31], [-1.98, 9.92, 23.31], [-1.98, 7.93, 24.66], [-3.97, 9.92, 25.75], [-1.98, 7.93, 27.62], [-3.98, 9.91, 28.7], [-3.96, 7.99, 30.08], [-1.98, 9.91, 30.12], [-1.94, 7.99, 31.43], [-4.17, 9.81, 32.83], [-5.96, 3.97, 7.35], [-0.0, 1.98, 8.48], [-7.93, 3.97, 9.81], [-5.95, 5.95, 9.82], [-5.95, 3.97, 11.16], [0.0, 1.98, 12.24], [-5.95, 3.97, 14.12], [0.0, 1.98, 15.21], [0.0, 0.0, 16.56], [-5.95, 5.95, 16.56], [-5.95, 3.97, 17.91], [0.0, 1.98, 18.99], [-5.95, 3.97, 20.87], [0.0, 1.98, 21.96], [0.0, 0.0, 23.31], [-5.95, 5.95, 23.31], [-5.95, 3.97, 24.66], [0.0, 1.98, 25.75], [-5.95, 3.97, 27.62], [-0.03, 1.95, 28.72], [-3.99, 11.82, 30.03], [-5.94, 5.97, 30.06], [-5.97, 3.97, 31.39], [-0.17, 1.8, 32.31], [1.98, 3.97, 7.35], [-0.0, 5.95, 8.48], [0.0, 3.97, 9.81], [1.99, 5.95, 9.82], [1.98, 3.97, 11.16], [0.0, 5.95, 12.24], [1.98, 3.97, 14.12], [0.0, 5.95, 15.21], [0.0, 3.97, 16.56], [1.98, 5.95, 16.56], [1.98, 3.97, 17.91], [0.0, 5.95, 18.99], [1.98, 3.97, 20.87], [0.0, 5.95, 21.96], [0.0, 3.97, 23.31], [1.98, 5.95, 23.31], [1.98, 3.97, 24.66], [0.0, 5.95, 25.75], [1.98, 3.97, 27.62], [-0.0, 5.95, 28.71], [0.0, 3.94, 30.06], [1.97, 5.91, 30.12], [-5.97, 7.87, 31.41], [-0.09, 5.94, 32.54], [1.98, 7.94, 7.35], [-0.0, 9.92, 8.48], [0.0, 7.93, 9.81], [-1.98, 1.98, 9.82], [1.98, 7.94, 11.16], [-3.97, 1.98, 12.24], [1.98, 7.93, 14.12], [-3.97, 1.98, 15.21], [0.0, 7.93, 16.56], [-1.98, 1.98, 16.56], [1.98, 7.93, 17.91], [-3.97, 1.98, 18.99], [1.98, 7.93, 20.87], [-3.97, 1.98, 21.96], [0.0, 7.93, 23.31], [-1.98, 1.98, 23.31], [1.98, 7.93, 24.66], [-3.97, 1.98, 25.75], [1.98, 7.93, 27.62], [-3.96, 2.01, 28.7], [-0.02, 7.95, 30.06], [-2.02, 1.98, 29.99], [1.9, 7.9, 31.44], [-3.82, 2.12, 32.47], [-3.17, 2.49, 53.11], [-5.96, 3.88, 53.11], [-0.7, 0.99, 52.97], [-4.27, 3.78, 52.11], [-6.93, 4.99, 52.0], [-1.7, 2.37, 52.0], [0.16, 2.71, 51.32], [-5.16, 5.42, 51.19], [-2.42, 4.06, 51.18], [-2.16, 1.37, 50.39], [-7.46, 4.02, 50.39], [-4.82, 2.69, 50.41], [0.66, 3.73, 49.55], [-1.94, 5.09, 49.57], [-4.62, 6.43, 49.57], [-3.72, 4.89, 48.74], [-6.35, 6.16, 48.69], [-1.11, 3.55, 48.69], [-3.38, 2.21, 48.01], [-6.06, 3.55, 48.0], [-0.74, 0.92, 47.96], [-4.28, 3.76, 47.12], [-6.91, 5.07, 47.12], [-1.66, 2.45, 47.13], [0.1, 2.61, 46.26], [-5.2, 5.28, 46.22], [-2.51, 3.94, 46.22], [-2.22, 1.32, 45.59], [-7.47, 3.94, 45.59], [-4.86, 2.61, 45.55], [0.68, 3.76, 44.68], [-1.95, 5.07, 44.69], [-4.63, 6.41, 44.68], [-3.71, 4.9, 43.82], [-6.34, 6.2, 43.78], [-1.09, 3.58, 43.78], [-3.37, 2.23, 43.15], [-6.05, 3.57, 43.15], [-0.73, 0.94, 43.11], [-4.28, 3.76, 42.25], [-6.91, 5.07, 42.24], [-1.66, 2.45, 42.25], [0.1, 2.61, 41.38], [-5.2, 5.28, 41.34], [-2.51, 3.94, 41.34], [-2.22, 1.32, 40.71], [-7.47, 3.94, 40.71], [-4.86, 2.61, 40.67], [0.68, 3.76, 39.81], [-1.95, 5.07, 39.81], [-4.63, 6.41, 39.8], [-3.73, 4.88, 38.97], [-6.35, 6.17, 38.89], [-1.09, 3.52, 38.98], [-3.4, 2.21, 38.28], [-6.08, 3.54, 38.22], [-0.74, 0.92, 38.21], [-4.33, 3.7, 37.3], [-6.92, 5.04, 37.34], [-1.67, 2.45, 37.46], [0.06, 2.56, 36.4], [-5.24, 5.31, 36.44], [-2.45, 4.08, 36.77], [-2.26, 1.59, 35.82], [-7.51, 3.97, 35.73], [-4.86, 2.49, 35.7], [0.71, 3.91, 34.94], [-2.0, 4.95, 35.13], [-4.64, 6.31, 34.83], [-3.77, 4.56, 34.5], [-6.11, 6.88, 33.7], [-1.17, 3.67, 34.01], [-1.19, 6.46, 53.11], [-3.97, 7.85, 53.11], [1.28, 4.96, 52.97], [-2.29, 7.74, 52.11], [-4.95, 8.95, 52.0], [0.28, 6.34, 52.0], [2.14, 6.68, 51.32], [-3.17, 9.39, 51.19], [-0.44, 8.02, 51.18], [-0.18, 5.34, 50.39], [-5.48, 7.99, 50.39], [-2.83, 6.65, 50.41], [2.65, 7.7, 49.55], [0.04, 9.06, 49.57], [-2.64, 10.39, 49.57], [-1.73, 8.86, 48.74], [-4.37, 10.13, 48.69], [0.87, 7.52, 48.69], [-1.4, 6.17, 48.01], [-4.08, 7.51, 48.0], [1.24, 4.88, 47.96], [-2.3, 7.73, 47.12], [-4.92, 9.04, 47.12], [0.33, 6.41, 47.13], [2.08, 6.57, 46.26], [-3.21, 9.25, 46.22], [-0.53, 7.91, 46.22], [-0.24, 5.28, 45.59], [-5.49, 7.91, 45.59], [-2.88, 6.58, 45.55], [2.66, 7.73, 44.68], [0.04, 9.04, 44.69], [-2.65, 10.38, 44.68], [-1.72, 8.87, 43.82], [-4.36, 10.16, 43.78], [0.89, 7.54, 43.78], [-1.38, 6.2, 43.15], [-4.07, 7.54, 43.15], [1.25, 4.91, 43.11], [-2.3, 7.73, 42.25], [-4.92, 9.04, 42.24], [0.33, 6.41, 42.25], [2.08, 6.57, 41.38], [-3.21, 9.25, 41.34], [-0.53, 7.91, 41.34], [-0.24, 5.28, 40.71], [-5.49, 7.91, 40.71], [-2.88, 6.58, 40.67], [2.66, 7.73, 39.81], [0.04, 9.04, 39.81], [-2.65, 10.38, 39.8], [-1.73, 8.86, 38.95], [-4.36, 10.14, 38.92], [0.89, 7.53, 38.93], [-1.36, 6.2, 38.25], [-4.05, 7.53, 38.25], [1.24, 4.85, 38.2], [-2.26, 7.76, 37.3], [-4.91, 9.04, 37.34], [0.38, 6.43, 37.38], [2.12, 6.6, 36.53], [-3.21, 9.3, 36.4], [-0.44, 7.91, 36.41], [-0.22, 5.37, 35.81], [-5.39, 7.91, 35.8], [-2.82, 6.68, 35.6], [-0.82, 1.08, 34.6], [0.11, 8.95, 34.8], [-2.65, 10.35, 34.81], [-1.73, 8.65, 34.0], [-6.09, 3.78, 33.55], [1.54, 8.01, 33.85]], "largest_force_eV_per_A": 0.074}, "notes_on_the_results": {"warnings": ["The joined cell has rearranged, moving an atom of O in MgSb₂O₆ by 2.8 Å, and another search could end elsewhere.", "The crystals have begun to react or mix, and the values include that. These atoms have lost at least half of their shortest bonds to their own crystal, and are bonded to the other: 1 O of MgSb₂O₆ (from Mg to Th)."]}, "run_times": ["structure search with the learned potential PET-MAD and D3 (264 atoms): 814 s on 16 vCPUs (Intel Xeon).", "r²SCAN+rVV10 potentials and edges of a bulk crystal in our DFT code, 2 runs (6 to 18 atoms): 7 to 9 s each on 16 vCPUs (AMD EPYC, Intel Xeon).", "HSE06 band edges of a bulk crystal in our DFT code, 2 runs (6 to 18 atoms): 6 to 8 s each on 16 vCPUs (AMD EPYC).", "r²SCAN+rVV10 relaxation of a slab in our DFT code, 3 runs (120 to 264 atoms): 144 to 1,432 s each on 16 vCPUs (Intel Xeon).", "r²SCAN+rVV10 single point of a slab in our DFT code (264 atoms): 601 s on 60 vCPUs (Intel Xeon).", "r²SCAN+rVV10 single point of a slab in our DFT code, 2 runs (120 to 144 atoms): 330 to 342 s each on 16 vCPUs (Intel Xeon)."]}